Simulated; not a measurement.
{"formula": "Sc5Zr3", "space_group": "Pmn2_1", "property": "magnetic ground state among collinear orders", "method": {"name": "r²SCAN", "program": "dft", "known_error": "On metals with no moment on V to Ni or in an f shell in our tests, it told rightly whether a magnet has a net moment or is an antiferromagnet in 4 of 7, gave moments to 7 of 18 that have no magnetic order, and made weak magnets' moments several times too large. Its competing phases and elements may have used any of our builds. Put on one zero, their energies agreed within 0.13 meV per atom in nine of ten, but about one magnetic run in fifty ended in another state."}, "notes": ["The moments are spins alone, and a site's is that within a sphere whose radius is about 0.4 of its atom's shortest bond.", "A label such as Sc1 counts that element's sites, in the structure's order."], "caution": "Some of these results are doubtful; see the notes after them.", "structure": {"cell": {"a": 10.286, "b": 6.629, "c": 5.673}, "sites": [["Sc", "2a", 0, 0.1223, 0], ["Sc", "2a", 0, 0.3699, 0.4888], ["Sc", "2a", 0, 0.6334, 0.9885], ["Sc", "4b", 0.2446, 0.6298, 0.3362], ["Zr", "2a", 0, 0.8825, 0.4989], ["Zr", "4b", 0.2506, 0.1165, 0.326]], "relaxed_in": "r²SCAN", "starting_structure": "a guess, made by putting other elements into another crystal's structure, and relaxing or resizing it with learned potentials"}, "values": {"magnetic_order": "antiferromagnetic", "kind_of_order_is_decided_in_this_method": false, "net_moment_μB_per_formula_unit": 0.0, "site_moments_μB": {"Sc1": [0.14, -0.14], "Sc2": [0.14, -0.14], "Sc3": [0.15, -0.15], "Zr2": [0.03, -0.03]}, "list_of_orders": [{"order": "the ground state's order (spins opposed in none of the Sc1–Sc2 pairs at 3.22 Å, all of the Sc1–Sc3 pairs at 3.24 Å and half of the Sc2–Sc3 pairs at 5.14 Å)", "energy_meV_per_magnetic_atom": -1.5}, {"order": "spins opposed in none of the Sc1–Sc2 pairs at 3.22 Å, all of the Sc1–Sc3 pairs at 3.24 Å and all of the Sc2–Sc3 pairs at 5.14 Å", "energy_meV_per_magnetic_atom": -1.4}, {"order": "spins opposed in all of the Sc1–Sc2 pairs at 3.22 Å, all of the Sc1–Sc3 pairs at 3.24 Å and half of the Sc2–Sc3 pairs at 5.14 Å", "energy_meV_per_magnetic_atom": -0.8}, {"order": "parallel spins", "energy_meV_per_magnetic_atom": 0}]}, "ground_state": {"method": "r²SCAN", "program": "dft", "energy_above_hull_meV_per_atom": 18}, "notes_on_the_results": {"notes": ["By their coarse meshes of k-points, the list's energies can be several meV off.", "The magnetic order is undecided, since the lowest states are too close to rank with confidence. One of them has a net moment of 1.1 μB per formula unit, and the values are for another. Spins are parallel out to 3.22 Å, and opposed in all of the Sc1–Sc3 pairs at 3.24 Å and in none of the Sc2–Sc3 pairs at 3.33 Å. DFT often gives a metal weak moments that the real one lacks, so this one's may not be real.", "This is the lowest state found from nine collinear starts. The list's distances and energies, per magnetic atom, are from rougher runs with fewer k-points, on the structure relaxed from parallel spins. With the full k-points, and relaxed only where that promised a gain, this state lies 1.3 meV per magnetic atom below parallel spins. Relaxing this order promised next to no gain, so its structure is the one to which the parallel start relaxed. The list leaves out further states, from −0.2 up. The atoms that count as magnetic here are 3/5 of the Sc."]}}